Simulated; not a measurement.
{"series": "Local modes of B_C–Mg_C in diamond, by charge", "what_changes": "the charge", "about": "These values are gathered from the members' own records, and the series may have further members that aren't given here. A pair of members is compared in the methods that have both. The methods disagree on it if two put it in opposite orders, each by more than any stated margin, and it's otherwise too close to tell if one is within that margin. Signs are counted likewise. A percentage is null where the mean size is within the margin. Agreement between methods doesn't show that they're right.", "quantities": [{"quantity": "the harmonic wavenumber of the highest local vibrational mode of the defect's light atoms and their neighbours, in cm⁻¹", "methods_and_checks": ["Plane-wave PAW DFT in VASP, by finite displacements, in cells of 64 to 224 sites. Each method relaxes the defect itself, on one fixed lattice. A mode counts as local only outside the host's phonon bands, so a defect with none may still vibrate faster than one whose mode lies in a gap between them. Another method's value is for the mode that is highest in r²SCAN, though it may not be that method's own highest. It's r²SCAN's value times their ratio, which may be from a smaller cell or fewer k-points. A small v is a vacancy. For modes of heavier atoms, r²SCAN passed a check against 45 measured lines in semiconductors, with none in an oxide. It found no mode for one. Its harmonic values of the rest were 2.0% off on average and 9% at worst, and its changes between defects in one host were 8% off, with the right sign in 269 of the 270 that were over 3%. HSE06 was about 2% off, and PBEsol and RPBE 3 to 4% too low."], "members": [{"member": "-1", "note": "In r²SCAN it lies 3% above the host's phonon bands. The light atom with the largest share is B (33%), which is nearest to C at 1.51 Å and C at 1.51 Å.", "r²SCAN": 1395.0, "HSE06": 1408.0, "PBEsol": 1375.0, "RPBE": 1384.0}, {"member": "0", "note": "In r²SCAN it lies 4% above the host's phonon bands. The light atom with the largest share is B (32%), which is nearest to C at 1.51 Å and C at 1.52 Å.", "r²SCAN": 1400.0, "HSE06": 1414.0, "PBEsol": 1377.0, "RPBE": 1386.0}, {"member": "+1", "note": "In r²SCAN it lies 2% above the host's phonon bands. The light atom with the largest share is B (26%), which is nearest to C at 1.52 Å and C at 1.52 Å.", "r²SCAN": 1379.0, "HSE06": 1393.0, "PBEsol": 1356.0, "RPBE": 1365.0}], "agreement": {"margin": 10.0, "all methods": {"on_each_member's_sign": {"agree": 3, "disagree": 0}, "on_each_pair's_order": {"agree": 2, "disagree": 0, "too_close_to_tell": 1}}, "HSE06 against r²SCAN": {"on_each_member's_sign": {"agree": 3, "disagree": 0}, "on_each_pair's_order": {"agree": 2, "disagree": 0, "too_close_to_tell": 1}, "mean_difference": 13.7, "mean_absolute_difference_as_percent_of_the_mean_size": 1.0, "mean_absolute_difference_in_changes_between_members_as_percent_of_their_mean_size": 4.8}, "PBEsol against r²SCAN": {"on_each_member's_sign": {"agree": 3, "disagree": 0}, "on_each_pair's_order": {"agree": 2, "disagree": 0, "too_close_to_tell": 1}, "mean_difference": -22.0, "mean_absolute_difference_as_percent_of_the_mean_size": 1.6, "mean_absolute_difference_in_changes_between_members_as_percent_of_their_mean_size": 14.3}, "RPBE against r²SCAN": {"on_each_member's_sign": {"agree": 3, "disagree": 0}, "on_each_pair's_order": {"agree": 2, "disagree": 0, "too_close_to_tell": 1}, "mean_difference": -13.0, "mean_absolute_difference_as_percent_of_the_mean_size": 0.9, "mean_absolute_difference_in_changes_between_members_as_percent_of_their_mean_size": 14.3}}}]}